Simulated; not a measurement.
{"reaction": "MoCl4 + SiHCl3 → MoH(SiCl3)Cl4", "what": "Oxidative addition in the gas: the metal inserts into the Si–H bond of SiHCl3.", "about": "One reaction of two uncharged molecules in the gas. The first is a precursor for atomic layer or chemical vapour deposition, a fragment of one or the product of its earlier exchanges, and the other a co-reactant, etchant, by-product or radical that it may meet. Such reactions run where doses overlap, and are only analogues of those on a surface. The reaction was listed by rule, so the same pair may react faster in another way, and its molecules may never have been made. Each is taken as a monomer, though some, such as BH3 and many of Al's, dimerise. Formulas show which atoms are joined, and no multiple bonds.", "method": {"program": "PySCF 2.15.1, in Gaussian basis sets with density fitting. Elements beyond Kr have scalar-relativistic core potentials, and lighter ones no relativity.", "search": "The learned potential OrbMol-v2 searched each molecule's shapes, conformers and spins. It sought the path from random guesses with the bonds half made, and by drawing the free molecules together, and followed each saddle down on both sides. Isomers of one complex are taken to interconvert freely.", "structures": "The lowest few forms of each molecule and the lowest path's saddles were relaxed in ωB97X-D3(BJ), in def2-TZVP with def2-SVP on C and H. So were that path's intermediates, and the reactants' complex and the deepest one where the potential binds them by over 34 kJ/mol, in one whole spin. That functional also gave the harmonic vibrations (by finite differences), the dipoles, the Mayer bond orders and the Hirshfeld charges, whose free atoms are spherical, spin-restricted Hartree–Fock ones.", "energies": "Single points on those structures in def2-TZVPD, with no counterpoise correction. ωB97M-V is the main method, and each molecule has the spin that is lowest in it. Open shells are unrestricted, and so is a singlet saddle, pair's complex or molecule with a partly filled d shell, where ωB97X-D3(BJ) finds that lower. Those states were tested for stability only in that functional, from which the others start. The d⁰ molecules of Cr, Ru and Os were tested too, unless a doubt says otherwise, but are taken as open shells only where all four functionals prefer that by 8 kJ/mol or more, since exact exchange favours it. Other singlet molecules are restricted and untested. r²SCAN has no exact exchange, and usually puts barriers too low. Spin–orbit coupling is left out, but for the levels of free O, OH and halogen atoms, which are from separate first-order PBE0 runs in our DFT code.", "CCSD(T)": "On restricted Hartree–Fock orbitals with a frozen core, in def2-TZVPP, plus MP2's change on going to def2-QZVPP. It isn't extrapolated to a complete basis. Transition metals' outer s and p shells, and the d shells of Ga to Br and In to I, are correlated in these valence bases with no counterpoise correction, which overbinds their saddles and complexes (by up to 26 kJ/mol, or 39%, in a few tests in MP2).", "thermal_terms": "Ideal gases at 1 bar, of rigid rotors with unscaled harmonic vibrations, each in one conformer. The entropy of modes under about 100 cm⁻¹ is damped by Grimme's formula. All the methods share these terms."}, "known_errors": ["Against measurements on small molecules, ωB97M-V missed three of our five marks. Its reaction enthalpies are off by 7 kJ/mol on average (8%) in 27 cases with no transition metal, which passed, and by 20 (24%) in 14 with one, which missed. Its 16 rates of abstraction are off threefold on average, which passed. Its 12 other rates are off twentyfold, and their changes between like cases by 106%, which missed. The worst are its only two of transition metals: Ti(NMe2)4 with NH3 is ten million times too slow, for no known reason, and Fe(CO)4 with H2, which changes spin, 20,000 times too fast. Its 20 activation energies are off by 7 kJ/mol (42%), which missed. In that order CCSD(T), which lacks that Ti case, is off by 6%, 16%, elevenfold, eightfold and 21%. Four more cases have no calculated rate. Nearly all the rates are of silanes and germanes, and none is of Mo, W, Ru, Rh or Ir, nor of an exchange between centres, a silylation, an addition to an oxo or a transfer of O.", "In 47 random cases with a rate, most of them small, a separate search from other random starts gave one over ten times higher in 1 (2%), by 300,000 times, and over ten times lower in 2.", "DFT refines only the potential's lowest saddle for a stage, unless that fails. "], "molecules": {"MoCl4": {"spin": "triplet", "other_spins_over_it_kJ_mol": {"singlet, as one determinant that mixes spins (⟨S²⟩ is 1.00 in ωB97M-V), so the pure spin's gap can be twice this": {"ωB97M-V": 33.9, "PW6B95-D3(BJ)": 32.3, "PBE0-D3(BJ)": 35.2, "r²SCAN-D4": 42.2}}, "charges_e": ["Mo +0.61"], "dipole_D": 0.01, "symmetry_number": 12}, "SiHCl3": {"spin": "singlet", "reacting_bonds": ["Si–H 1.47 Å, order 0.94"], "charges_e": ["Si +0.35"], "dipole_D": 0.83, "symmetry_number": 3}, "MoH(SiCl3)Cl4": {"spin": "singlet", "reacting_bonds": ["Mo–Si 2.53 Å, order 0.87", "Mo–H 1.62 Å, order 0.83"], "charges_e": ["Mo +0.57"], "dipole_D": 1.11, "symmetry_number": 1}}, "the_parted_bond_in_the_product": "Si–H 2.22 Å, order 0.05", "reaction_enthalpy_at_298_K_kJ_mol": {"ωB97M-V": 149.6, "PW6B95-D3(BJ)": 126.6, "PBE0-D3(BJ)": 125.8, "r²SCAN-D4": 118.5, "CCSD(T)": 122.1, "range": "31.1 kJ/mol, 24% of their mean size", "signs": "agree"}, "of_which_zero_point_kJ_mol": 4.0, "reaction_entropy_at_298_K_J_mol_K": -179.6, "ωB97M-V_reaction_free_energy_at_1_bar_kJ_mol": {"100 °C": 217.0, "200 °C": 235.3, "300 °C": 253.4, "400 °C": 271.3}, "paths": [{"whole_spin": "singlet", "tries": 240, "path": "None was found, which doesn't show that the reaction is slow."}, {"whole_spin": "triplet", "tries": 240, "path": "None was found, which doesn't show that the reaction is slow.", "lowest_complexes_found": [{"what": "the reactants' complex", "enthalpy_over_the_free_reactants_at_298_K_kJ_mol": {"ωB97M-V": -13.1, "PW6B95-D3(BJ)": -13.9, "PBE0-D3(BJ)": -12.2, "r²SCAN-D4": -7.3, "range": "6.6 kJ/mol, 57% of their mean size", "signs": "agree"}, "entropy_at_298_K_J_mol_K": -149.7, "parting": ["Si–H 1.46 Å, order 0.94"], "forming": ["Mo–Si 3.78 Å, order 0.00", "Mo–H 3.44 Å, order 0.00"], "other_bonds_between_the_two": ["Mo–Cl 2.74 Å, order 0.32"], "charge_on_the_first_reactants_atoms_e": -0.12, "spin_on_them": 1.98}]}], "run_times": ["search over shapes, conformers and spins, with the learned potential OrbMol-v2, 3 runs (5 to 10 atoms): 15 to 36 s each on 4 vCPUs (AMD EPYC, Intel Xeon).", "ωB97X-D3(BJ) relaxations and vibrations, and single points in four functionals, in PySCF, 2 runs (5 to 10 atoms): 1,090 to 1,400 s each on 16 vCPUs (AMD EPYC).", "ωB97X-D3(BJ) relaxations and vibrations, and single points in four functionals, in PySCF (5 atoms): 83 s on 8 vCPUs (Intel Xeon).", "search for a reaction's path, with the learned potential OrbMol-v2, 4 runs (10 atoms): 156 to 397 s each on 16 vCPUs (AMD EPYC).", "ωB97X-D3(BJ) relaxation of a complex, its vibrations, and single points in four functionals, in PySCF (10 atoms): 3,168 s on 16 vCPUs (AMD EPYC).", "CCSD(T) in a triple-zeta basis, and MP2 in that and a quadruple-zeta one, in PySCF (5 atoms): 1,144 s on 16 vCPUs (Intel Xeon).", "CCSD(T) in a triple-zeta basis, and MP2 in that and a quadruple-zeta one, in PySCF (5 atoms): 143 s on 4 vCPUs (AMD EPYC).", "CCSD(T) in a triple-zeta basis, and MP2 in that and a quadruple-zeta one, in PySCF (10 atoms): 6,429 s on 32 vCPUs (AMD EPYC)."]}